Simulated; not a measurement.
{"formula": "FrLi5(BO3)2", "space_group": "C2/c", "property": "Bader charges", "method": {"name": "r²SCAN, with Bader's analysis of the density", "program": "our DFT code", "known_error": "In our tests on over 100 crystals, our DFT code's and VASP's mean charges of an element differed by 0.01 e in the median, and by about 0.3 e at most, in perchlorates, where our DFT code's match a calculation with all the electrons."}, "notes": ["A Bader charge is not an oxidation state: in a salt it's usually smaller, and in an alloy it also counts how the atoms share the space.", "Our own script averages the atoms' charges, and gives any maximum of the density on a bond between two like atoms of a non-metal or metalloid to those atoms.", "The values leave out spin–orbit coupling.", "The remaining notes are on the crystal's structure and ground state.", "Nearly all the compounds of Fr from which the hull is built are copies of like elements' compounds, so a missing competing phase is likelier than usual.", "The gap in r²SCAN is typically 20 to 30% too narrow, by our tests."], "values": {"mean_charges_e": {"Fr": 0.86, "Li": 0.89, "B": 2.4, "O": -1.68}, "mean_basin_volumes_Å3": {"Fr": 40.9, "Li": 3.0, "B": 1.7, "O": 17.7}}, "structure": {"cell": {"a": 11.862, "b": 9.326, "c": 8.246, "beta": 133.43}, "sites": [["Fr", "4e", 0, 0.3038, 0.25], ["Li", "4a", 0, 0, 0], ["Li", "8f", 0.1015, 0.3666, 0.7319], ["Li", "8f", 0.1125, 0.1808, 0.9576], ["B", "8f", 0.2404, 0.0719, 0.8124], ["O", "8f", 0.108, 0.1525, 0.7174], ["O", "8f", 0.1179, 0.3864, 0.9893], ["O", "8f", 0.2207, 0.0492, 0.1984]], "relaxed_in": "r²SCAN", "starting_structure": "a guess, made by putting other elements into another crystal's structure, with its cell estimated from like compounds, by learned potentials and a fit to DFT's volumes"}, "ground_state": {"method": "r²SCAN", "program": "our DFT code", "energy_above_hull_meV_per_atom": 0, "magnetic_order": "none"}, "run_times": {"this_property": ["Our DFT code, r²SCAN single point with Bader charges (28 atoms, 5×5×5 k-mesh): 18 s on 16 vCPUs (Intel Xeon)."]}}